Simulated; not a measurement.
{"subject": "Diffusion of F along the (20-21)[1-210] symmetric tilt boundary of Ru (hcp)", "series": ["Solutes and the host's own atoms diffusing along the (20-21)[1-210] symmetric tilt boundary of Ru (hcp), in which the moving element changes", "Diffusion of F along grain boundaries of Ru (hcp), in which the boundary changes", "Diffusion of F along the (20-21)[1-210] symmetric tilt boundary of metals, in which the host changes"], "method": "Plane-wave PAW r²SCAN, at a cutoff of 570 eV, with no spin–orbit coupling, zero-point energy, tunnelling or entropy. The periodic cell has 132 sites and one defect, 8.1 Å from its images. Its size is fixed, as are the atoms at its second boundary, 12.5 Å away. The perfect crystal's cell has 96 sites, and meshes that are about as dense. A learned potential proposed the defect's forms and the hops between them, some of several atoms at once, within about 4.5 Å of the boundary. An optimiser of ours then relaxed on r²SCAN's forces the forms that might be lowest, and the forms and saddles of the lowest routes, aiming at 0.03 eV/Å, on 5 k-points and with a Gaussian smearing of 0.25 eV. Those runs had no spin. It passed by those of the host's hops that the potential, corrected by the case's DFT results, put about 0.3 eV or more under their route's top. For some lesser hop it found only a path that stays under the route's top, and no saddle. Hops in which atoms pass from site to site in a ring round the cell were left out. Each relaxed hop was traced from end to end, in steps that move no atom by more than about 1 Å, so a short one may have no points but its ends and its top. No frequencies were calculated. Each energy is a single point on 33 k-points, with a search for lower electronic states, extrapolated from a smearing of 0.15 eV. There the program solves a few k-points and interpolates to the rest, and the search's trials take a coarser mesh. The other methods are such single points on r²SCAN's deciding structures, on 33 k-points, scaled to their own volume of Ru: PBEsol (510 eV, lengths × 0.9954) and RPBE (510 eV, lengths × 1.0116). Lengths, charges and moments are r²SCAN's. A route is a chain of hops that carries F on without end, at least partly along the named direction, and its migration barrier is its highest point over that defect's lowest form. A guest and its vacancy or extra atom travel together, within about half the cell's width, so routes on which they part are left out. Each activation energy counts from the lowest state in its own cell, so where the boundary binds the mover it can have a higher one than the crystal and still carry more. An activation energy adds the cost of forming that defect from the lowest state of F in the same cell, with the host's atoms taken from or given to the perfect crystal.", "known_errors": "In random cases without a gap, a second search, twice as hard and on another potential, changed the easiest direction's value by 0.03 eV on average (2% of the mean value), and by over 0.1 eV in 4 of 32, and the other direction's by 0.02 eV on average (1% of the mean value), and by over 0.1 eV in 3 of 32. In tests, mostly of metals' grain boundaries, a new search in a cell of about twice the area changed the easiest direction's value by 0.15 eV on average (8% of the mean value), and by over 0.1 eV in 7 of 12, and the other direction's by 0.13 eV on average (6% of the mean value), and by over 0.1 eV in 3 of 11. One ordered boundary or interface at 0 K isn't a real one, which is more disordered and has many routes.", "lab_check": "This sort missed its lab check, of activation energies in metals. Differences between guests in one metal were off by 0.41 eV, or 148% of their measured size. Differences between metals' self-diffusion were off by 0.50 eV, or 54% of their measured size. Most guests' measurements are of the triple product, which includes segregation, and were compared with the route's top over the guest in the perfect crystal. The median of three of our higher-energy boundaries stood for a polycrystal. Each was taken in its easiest direction, though a real polycrystal needs the harder ones too.", "clean_boundary": {"method": "r²SCAN", "crystal": "hcp", "disorientation_deg": 30.73, "energy_J_m2": 1.03, "excess_volume_A": 0.12, "work_of_separation_J_m2": 5.5, "roomiest_hole_radius_A": 2.03, "roomiest_hole_radius_in_the_bulk_A": 1.89, "repeat_in_coincidence_cells": 1, "found_by": "A search of 1,447 trials on interatomic potentials, ranked by the learned PET-MAD, varied the grains' slide, the boundary's number of atoms and its repeat, at the crystal's composition. r²SCAN relaxed the lowest candidates, and this is the lowest of those that ended soundly, or the simplest that ties with it."}, "in_the_perfect_crystal": [{"defect": "F on a site", "searched": {"PET-MAD": {"starts": 5, "forms": 1}, "r²SCAN": {"forms": 1}}, "forms": [{"form": "A", "F": {"neighbours_A": {"Ru": [2.14, 2.15, 2.15]}, "next_atom_beyond_those_A": 2.85, "Voronoi_volume_A3": 13.5, "from_the_nearest_Ru_site_A": 0.73, "Bader_charge_e": -0.68}, "over_the_lowest_form_eV": {"r²SCAN": 0.0}}], "lowest_form_over_the_lowest_state_of_F_here_eV": {"r²SCAN": 0.0, "PBEsol": 0.0, "RPBE": 0.0}}, {"defect": "F in place of Ru, with one Ru vacancy", "not_calculated": "The learned potential put this defect's forms, and any routes that it found, over 1 eV above another's."}, {"defect": "F as an interstitial", "searched": {"PET-MAD": {"starts": 23, "forms": 2, "paths": 28}, "r²SCAN": {"forms": 2, "paths": 4, "further_tops_looked_at": 2}}, "forms": [{"form": "A", "F": {"neighbours_A": {"Ru": [1.93, 1.98, 1.98, 1.98]}, "next_atom_beyond_those_A": 2.79, "Voronoi_volume_A3": 10.5, "Bader_charge_e": -0.7}, "over_the_lowest_form_eV": {"r²SCAN": 0.0}}, {"form": "B", "F": {"neighbours_A": {"Ru": [1.99, 1.99, 1.99, 2.31, 2.32, 2.32]}, "next_atom_beyond_those_A": 3.18, "Voronoi_volume_A3": 9.8, "Bader_charge_e": -0.73}, "over_the_lowest_form_eV": {"r²SCAN": 0.23}}], "lowest_form_over_the_lowest_state_of_F_here_eV": {"r²SCAN": 1.39, "PBEsol": 1.48, "RPBE": 1.5}, "main_hops": [{"hop": 1, "between_forms": ["B", "B"], "atoms_that_move_A": [["F", 2.13]], "F_at_the_top": {"neighbours_A": {"Ru": [1.89, 1.89, 1.89]}, "next_atom_beyond_those_A": 2.69, "Voronoi_volume_A3": 10.0, "Bader_charge_e": -0.7}, "top_over_its_two_ends_eV": {"r²SCAN": [0.32, 0.32]}, "top_over_the_lowest_form_eV": {"r²SCAN": 0.55}}], "lowest_route_in_any_direction": {"hops_in_a_repeat": 2, "repeat_A": 4.26, "highest_hop": 1, "migration_barrier_eV": {"r²SCAN": 0.55, "PBEsol": 0.45, "RPBE": 0.44}}}], "at_the_boundary": [{"defect": "F on a site", "searched": {"PET-MAD": {"starts": 25, "forms": 9}, "r²SCAN": {"forms": 1}}, "forms": [{"form": "A", "F": {"height_A": 0.86, "neighbours_A": {"Ru": [2.11, 2.17, 2.17]}, "next_atom_beyond_those_A": 2.87, "Voronoi_volume_A3": 14.1, "from_the_nearest_Ru_site_A": 0.73, "Bader_charge_e": -0.7}, "over_the_lowest_form_eV": {"r²SCAN": 0.0}}], "lowest_form_over_the_lowest_state_of_F_here_eV": {"r²SCAN": 0.0, "PBEsol": 0.0, "RPBE": 0.0}}, {"defect": "F in place of Ru, with one Ru vacancy", "searched": {"PET-MAD": {"starts": 198, "forms": 166, "paths": 423}, "r²SCAN": {"forms": 21, "paths": 13, "further_tops_looked_at": 12}}, "forms": [{"form": "A", "F": {"height_A": 1.02, "neighbours_A": {"Ru": [2.24, 2.28, 2.45, 2.45, 2.46]}, "next_atom_beyond_those_A": 3.07, "Voronoi_volume_A3": 15.7, "from_the_nearest_Ru_site_A": 1.36, "Bader_charge_e": -0.73}, "emptiest_Ru_site_before_it_was_emptied": {"height_A": 1.18, "neighbours_A": {"Ru": [2.35, 2.59, 2.59, 2.62, 2.62, 2.66, 2.66, 2.7, 2.7, 2.73]}, "next_atom_beyond_those_A": 3.58, "Voronoi_volume_A3": 13.9}, "nearest_atom_to_that_site_now_A": 1.37, "F_to_that_A": 1.37, "over_the_lowest_form_eV": {"r²SCAN": 0.0}}, {"form": "B", "F": {"height_A": 0.88, "neighbours_A": {"Ru": [2.23, 2.24, 2.49, 2.62, 2.63]}, "next_atom_beyond_those_A": 3.12, "Voronoi_volume_A3": 16.6, "from_the_nearest_Ru_site_A": 1.18, "Bader_charge_e": -0.73}, "emptiest_Ru_site_before_it_was_emptied": {"height_A": 1.33, "neighbours_A": {"Ru": [2.62, 2.62, 2.63, 2.64, 2.65, 2.65, 2.66, 2.66, 2.66, 2.7, 2.7]}, "next_atom_beyond_those_A": 3.62, "Voronoi_volume_A3": 13.9}, "nearest_atom_to_that_site_now_A": 1.55, "F_to_that_A": 1.55, "over_the_lowest_form_eV": {"r²SCAN": 0.17}}, {"form": "C", "F": {"height_A": 0.76, "neighbours_A": {"Ru": [2.12, 2.35, 2.35]}, "next_atom_beyond_those_A": 2.79, "Voronoi_volume_A3": 14.3, "from_the_nearest_Ru_site_A": 0.71, "Bader_charge_e": -0.71}, "emptiest_Ru_site_before_it_was_emptied": {"height_A": 1.18, "neighbours_A": {"Ru": [2.35, 2.59, 2.59, 2.62, 2.62, 2.66, 2.66, 2.7, 2.7, 2.73]}, "next_atom_beyond_those_A": 3.58, "Voronoi_volume_A3": 13.9}, "nearest_atom_to_that_site_now_A": 2.12, "F_to_that_A": 4.47, "over_the_lowest_form_eV": {"r²SCAN": 0.86}}, {"form": "D", "F": {"height_A": 0.0, "neighbours_A": {"Ru": [2.31, 2.31, 2.33, 2.33, 2.45]}, "next_atom_beyond_those_A": 3.41, "Voronoi_volume_A3": 16.2, "from_the_nearest_Ru_site_A": 1.35, "Bader_charge_e": -0.73, "moment_muB": 0.0}, "emptiest_Ru_site_before_it_was_emptied": {"height_A": 0.0, "neighbours_A": {"Ru": [2.64, 2.64, 2.66, 2.66, 2.66, 2.66, 2.66, 2.66, 2.66, 2.66, 2.7, 2.7]}, "next_atom_beyond_those_A": 3.72, "Voronoi_volume_A3": 13.4}, "nearest_atom_to_that_site_now_A": 1.35, "F_to_that_A": 1.35, "over_the_lowest_form_eV": {"r²SCAN": 1.8}}, {"form": "E", "F": {"height_A": 0.02, "neighbours_A": {"Ru": [2.09, 2.09]}, "next_atom_beyond_those_A": 2.6, "Voronoi_volume_A3": 13.3, "from_the_nearest_Ru_site_A": 0.73, "Bader_charge_e": -0.68}, "emptiest_Ru_site_before_it_was_emptied": {"height_A": 1.33, "neighbours_A": {"Ru": [2.62, 2.62, 2.63, 2.64, 2.65, 2.65, 2.66, 2.66, 2.66, 2.7, 2.7]}, "next_atom_beyond_those_A": 3.62, "Voronoi_volume_A3": 13.9}, "nearest_atom_to_that_site_now_A": 2.56, "F_to_that_A": 5.0, "over_the_lowest_form_eV": {"r²SCAN": 2.47}}], "lowest_form_over_the_lowest_state_of_F_here_eV": {"r²SCAN": 1.13, "PBEsol": 1.22, "RPBE": 0.98}, "main_hops": [{"hop": 1, "between_forms": ["B", "C"], "atoms_that_move_A": [["Ru", 2.7], ["F", 1.17]], "F_at_the_top": {"height_A": 0.76, "neighbours_A": {"Ru": [2.13, 2.3]}, "next_atom_beyond_those_A": 2.75, "Voronoi_volume_A3": 15.2, "Bader_charge_e": -0.72}, "top_over_its_two_ends_eV": {"r²SCAN": [1.42, 0.73]}, "top_over_the_lowest_form_eV": {"r²SCAN": 1.59}}, {"hop": 2, "between_forms": ["E", "D"], "atoms_that_move_A": [["Ru", 2.51], ["F", 1.52]], "F_at_the_top": {"height_A": 0.09, "neighbours_A": {"Ru": [2.15, 2.19, 2.35]}, "next_atom_beyond_those_A": 2.68, "Voronoi_volume_A3": 14.6, "Bader_charge_e": -0.73}, "top_over_its_two_ends_eV": {"r²SCAN": [1.14, 1.82]}, "top_over_the_lowest_form_eV": {"r²SCAN": 3.61}}], "lowest_route_along_[1-210]": {"hops_in_a_repeat": 6, "repeat_A": {"[1-210]": 2.7, "[10-1-4]": 0.0}, "highest_hop": 1, "migration_barrier_eV": {"r²SCAN": 1.59, "PBEsol": 1.7, "RPBE": 1.5}}, "lowest_route_along_[10-1-4]": {"hops_in_a_repeat": 13, "repeat_A": {"[1-210]": 1.35, "[10-1-4]": 8.84}, "highest_hop": 2, "migration_barrier_eV": {"r²SCAN": 3.61, "PBEsol": 3.88, "RPBE": 3.43}}}, {"defect": "F as an interstitial", "searched": {"PET-MAD": {"starts": 76, "forms": 28, "paths": 257}, "r²SCAN": {"forms": 8, "paths": 9, "further_tops_looked_at": 9}}, "forms": [{"form": "A", "F": {"height_A": 0.64, "neighbours_A": {"Ru": [1.98, 1.98, 2.03, 2.37, 2.37]}, "next_atom_beyond_those_A": 2.88, "Voronoi_volume_A3": 10.8, "Bader_charge_e": -0.71}, "over_the_lowest_form_eV": {"r²SCAN": 0.0}}, {"form": "B", "F": {"height_A": 0.0, "neighbours_A": {"Ru": [2.15, 2.15, 2.15, 2.15, 2.15, 2.15]}, "next_atom_beyond_those_A": 3.34, "Voronoi_volume_A3": 10.6, "Bader_charge_e": -0.74}, "over_the_lowest_form_eV": {"r²SCAN": 0.05}}, {"form": "C", "F": {"height_A": 0.57, "neighbours_A": {"Ru": [1.99, 2.06, 2.15, 2.24]}, "next_atom_beyond_those_A": 2.58, "Voronoi_volume_A3": 11.7, "Bader_charge_e": -0.71}, "over_the_lowest_form_eV": {"r²SCAN": 0.23}}, {"form": "D", "F": {"height_A": 0.0, "neighbours_A": {"Ru": [2.07, 2.07, 2.08, 2.08, 2.36, 2.37]}, "next_atom_beyond_those_A": 2.74, "Voronoi_volume_A3": 9.9, "Bader_charge_e": -0.72}, "over_the_lowest_form_eV": {"r²SCAN": 0.46}}, {"form": "E", "F": {"height_A": 0.0, "neighbours_A": {"Ru": [2.07, 2.08, 2.19, 2.19, 2.19, 2.2]}, "next_atom_beyond_those_A": 2.73, "Voronoi_volume_A3": 10.1, "Bader_charge_e": -0.73}, "over_the_lowest_form_eV": {"r²SCAN": 0.51}}, {"form": "F", "F": {"height_A": 1.51, "neighbours_A": {"Ru": [1.97, 2.14, 2.2, 2.22, 2.23]}, "next_atom_beyond_those_A": 2.77, "Voronoi_volume_A3": 11.0, "Bader_charge_e": -0.72}, "host_atoms_well_off_their_sites": 1, "over_the_lowest_form_eV": {"r²SCAN": 1.48}}], "lowest_form_over_the_lowest_state_of_F_here_eV": {"r²SCAN": 1.33, "PBEsol": 1.34, "RPBE": 1.38}, "main_hops": [{"hop": 1, "between_forms": ["D", "A"], "atoms_that_move_A": [["F", 1.25]], "F_at_the_top": {"height_A": 0.26, "neighbours_A": {"Ru": [2.1, 2.11, 2.16, 2.17, 2.32, 2.32, 2.44]}, "next_atom_beyond_those_A": 2.83, "Voronoi_volume_A3": 10.0, "Bader_charge_e": -0.74}, "top_over_its_two_ends_eV": {"r²SCAN": [0.12, 0.58]}, "top_over_the_lowest_form_eV": {"r²SCAN": 0.58}}, {"hop": 2, "between_forms": ["B", "E"], "atoms_that_move_A": [["F", 1.5]], "F_at_the_top": {"height_A": 0.0, "neighbours_A": {"Ru": [2.02, 2.02, 2.07, 2.07]}, "next_atom_beyond_those_A": 2.57, "Voronoi_volume_A3": 10.3, "Bader_charge_e": -0.73}, "top_over_its_two_ends_eV": {"r²SCAN": [0.63, 0.18]}, "top_over_the_lowest_form_eV": {"r²SCAN": 0.68}}, {"hop": 3, "between_forms": ["F", "E"], "atoms_that_move_A": [["F", 2.12], ["Ru", 1.06]], "F_at_the_top": {"height_A": 0.79, "neighbours_A": {"Ru": [1.92, 1.95, 1.95]}, "next_atom_beyond_those_A": 2.58, "Voronoi_volume_A3": 10.8, "Bader_charge_e": -0.7}, "top_over_its_two_ends_eV": {"r²SCAN": [0.35, 1.33]}, "top_over_the_lowest_form_eV": {"r²SCAN": 1.83}}, {"hop": 4, "between_forms": ["F", "C"], "atoms_that_move_A": [["F", 3.58], ["Ru", 1.0]], "F_at_the_top": {"height_A": 1.78, "neighbours_A": {"Ru": [2.08, 2.08, 2.09, 2.14, 2.18, 2.19]}, "next_atom_beyond_those_A": 3.22, "Voronoi_volume_A3": 9.6, "Bader_charge_e": -0.76}, "top_over_its_two_ends_eV": {"r²SCAN": [0.83, 2.08]}, "top_over_the_lowest_form_eV": {"r²SCAN": 2.31}}], "lowest_route_along_[1-210]": {"hops_in_a_repeat": 2, "repeat_A": {"[1-210]": 2.7, "[10-1-4]": 0.0}, "highest_hop": 2, "migration_barrier_eV": {"r²SCAN": 0.68, "PBEsol": 0.59, "RPBE": 0.59}}, "lowest_route_along_[10-1-4]": {"hops_in_a_repeat": 6, "repeat_A": {"[1-210]": 1.35, "[10-1-4]": 8.84}, "highest_hop": 4, "migration_barrier_eV": {"r²SCAN": 2.31, "PBEsol": 2.35, "RPBE": 2.17}}}], "result": {"in the perfect crystal": {"carried_in_r²SCAN_by": "F as an interstitial", "activation_energy_eV": {"r²SCAN": 1.94, "PBEsol": 1.92, "RPBE": 1.95}}, "along [1-210]": {"carried_in_r²SCAN_by": "F as an interstitial", "activation_energy_eV": {"r²SCAN": 2.01, "PBEsol": 1.94, "RPBE": 1.97}}, "along [10-1-4]": {"carried_in_r²SCAN_by": "F as an interstitial", "activation_energy_eV": {"r²SCAN": 3.64, "PBEsol": 3.69, "RPBE": 3.55}}, "segregation_energy_eV_negative_if_bound": {"r²SCAN": -1.66, "PBEsol": -1.66, "RPBE": -1.53}, "easiest_top_over_the_lowest_state_in_the_perfect_crystal_eV": {"r²SCAN": 0.36, "PBEsol": 0.27, "RPBE": 0.44}, "easiest_direction_less_the_perfect_crystal_eV": {"r²SCAN": 0.08, "PBEsol": 0.01, "RPBE": 0.02}, "agreement": "In r²SCAN the activation energy is higher along the boundary. In PBEsol and RPBE the difference is within 0.05 eV of zero. They span 0.07 eV, or 88% of the largest.", "with_the_segregation_energy_counted": {"about": "That difference plus the segregation energy is the change in the activation energy of the flux of F, while it's dilute and in equilibrium with the perfect crystal. A strongly bound one soon fills its sites, and then gains less.", "easiest_direction_less_the_perfect_crystal_eV": {"r²SCAN": -1.58, "PBEsol": -1.65, "RPBE": -1.51}, "agreement": "The methods agree on the sign. In r²SCAN, PBEsol and RPBE that flux has a lower activation energy along the boundary. They span 0.14 eV, or 8% of the largest."}, "log10_rates": {"about": "The common logarithm of (kT/h) exp(−E/kT), per second, with that activation energy as E. The prefactor is assumed, and entropies and correlation are left out, so it may be off by a few powers of ten.", "at_100_C": {"easiest direction": {"r²SCAN": -14.3, "PBEsol": -13.3, "RPBE": -13.7, "spread": 1.0}, "perfect crystal": {"r²SCAN": -13.3, "PBEsol": -13.0, "RPBE": -13.4, "spread": 0.4}}, "at_400_C": {"easiest direction": {"r²SCAN": -1.9, "PBEsol": -1.4, "RPBE": -1.6, "spread": 0.5}, "perfect crystal": {"r²SCAN": -1.4, "PBEsol": -1.2, "RPBE": -1.5, "spread": 0.3}}}}, "structures": {"of": "F as an interstitial, at the boundary, relaxed in r²SCAN", "cell_A": [[8.1123, 0.0, 0.0], [-4.0562, 8.8405, 0.0], [0.0, 0.0, 25.0707]], "boundary_at_z_A": 12.54, "symbols": "Ru Ru Ru Ru Ru Ru Ru Ru Ru Ru Ru Ru Ru Ru Ru Ru Ru Ru Ru Ru Ru Ru Ru Ru Ru Ru Ru Ru Ru Ru Ru Ru Ru Ru Ru Ru Ru Ru Ru Ru Ru Ru Ru Ru Ru Ru Ru Ru Ru Ru Ru Ru Ru Ru Ru Ru Ru Ru Ru Ru Ru Ru Ru Ru Ru Ru Ru Ru Ru Ru Ru Ru Ru Ru Ru Ru Ru Ru Ru Ru Ru Ru Ru Ru Ru Ru Ru Ru Ru Ru Ru Ru Ru Ru Ru Ru Ru Ru Ru Ru Ru Ru Ru Ru Ru Ru Ru Ru Ru Ru Ru Ru Ru Ru Ru Ru Ru Ru Ru Ru Ru Ru Ru Ru Ru Ru Ru Ru Ru Ru Ru Ru F", "lowest_form_A": [[1.35, 8.22, 0.0], [1.35, 1.65, 0.0], [1.35, 4.11, 1.18], [0.0, 6.35, 1.33], [0.0, 6.35, 23.74], [1.35, 4.11, 23.9], [4.06, 8.22, 0.0], [4.06, 1.65, 0.0], [4.06, 4.11, 1.18], [2.7, 6.35, 1.33], [2.7, 6.35, 23.74], [4.06, 4.11, 23.9], [6.76, 8.22, 0.0], [6.76, 1.65, 0.0], [6.76, 4.11, 1.18], [5.41, 6.35, 1.33], [5.41, 6.35, 23.74], [6.76, 4.11, 23.9], [1.35, 0.01, 2.19], [0.0, 2.25, 2.36], [-0.0, 4.72, 3.38], [1.35, 7.0, 3.5], [-0.0, 0.62, 4.46], [1.35, 2.87, 4.64], [1.35, 5.36, 5.59], [0.0, 7.62, 5.78], [1.35, 1.25, 6.7], [0.0, 3.51, 6.89], [-0.01, 5.99, 7.85], [1.35, 8.25, 8.02], [0.0, 1.87, 8.98], [1.35, 4.15, 9.13], [1.35, 6.62, 10.13], [-0.01, 8.87, 10.27], [1.35, 2.51, 11.2], [-0.03, 4.72, 11.32], [0.01, 0.68, 12.52], [-0.22, 7.27, 12.3], [-0.07, 4.62, 13.69], [1.35, 2.47, 13.9], [-0.0, 8.8, 14.75], [1.35, 6.58, 15.2], [1.35, 4.08, 15.96], [-0.01, 1.81, 16.07], [1.35, 8.24, 17.09], [-0.0, 5.95, 17.24], [-0.0, 3.47, 18.18], [1.35, 1.22, 18.35], [-0.0, 7.6, 19.3], [1.35, 5.34, 19.48], [1.35, 2.85, 20.43], [0.0, 0.6, 20.6], [1.35, 6.99, 21.56], [-0.0, 4.71, 21.7], [0.0, 2.24, 22.71], [1.35, 0.0, 22.88], [4.05, 0.01, 2.19], [2.7, 2.25, 2.36], [2.7, 4.72, 3.38], [4.06, 7.0, 3.5], [2.7, 0.62, 4.46], [4.06, 2.87, 4.64], [4.05, 5.36, 5.59], [2.7, 7.62, 5.78], [4.05, 1.25, 6.71], [2.7, 3.5, 6.89], [2.71, 5.99, 7.85], [4.06, 8.25, 8.01], [2.7, 1.87, 8.98], [4.06, 4.14, 9.12], [4.06, 6.6, 10.07], [2.72, 8.87, 10.27], [4.06, 2.5, 11.19], [2.73, 4.72, 11.32], [2.69, 0.68, 12.52], [2.92, 7.27, 12.3], [2.77, 4.62, 13.7], [4.07, 2.46, 13.87], [2.7, 8.8, 14.75], [4.07, 6.56, 14.94], [4.06, 4.09, 15.95], [2.71, 1.81, 16.07], [4.06, 8.21, 17.04], [2.7, 5.95, 17.24], [2.71, 3.47, 18.18], [4.04, 1.22, 18.37], [2.71, 7.6, 19.3], [4.06, 5.33, 19.49], [4.06, 2.85, 20.43], [2.7, 0.6, 20.6], [4.06, 6.99, 21.57], [2.7, 4.7, 21.7], [2.7, 2.24, 22.71], [4.05, 0.0, 22.87], [6.76, 0.01, 2.19], [5.41, 2.25, 2.36], [5.41, 4.72, 3.38], [6.76, 7.0, 3.5], [5.4, 0.62, 4.46], [6.76, 2.87, 4.64], [6.76, 5.36, 5.59], [5.41, 7.63, 5.77], [6.76, 1.25, 6.71], [5.41, 3.5, 6.89], [5.4, 5.99, 7.82], [6.76, 8.25, 8.01], [5.4, 1.87, 8.98], [6.75, 4.14, 9.12], [6.75, 6.6, 10.07], [5.41, 8.88, 10.29], [6.74, 2.5, 11.19], [5.41, 4.76, 11.34], [5.41, 0.6, 12.5], [5.4, 7.2, 12.61], [5.41, 4.72, 13.72], [6.74, 2.46, 13.87], [5.41, 8.82, 14.76], [6.75, 6.56, 14.94], [6.75, 4.09, 15.95], [5.41, 1.82, 16.07], [6.76, 8.21, 17.04], [5.41, 5.96, 17.22], [5.41, 3.47, 18.17], [6.77, 1.22, 18.37], [5.41, 7.6, 19.28], [6.75, 5.33, 19.49], [6.76, 2.85, 20.43], [5.41, 0.6, 20.6], [6.76, 6.99, 21.57], [5.41, 4.71, 21.7], [5.41, 2.24, 22.72], [6.76, 0.0, 22.87], [1.35, 6.44, 13.18]], "top_of_the_easiest_route_A": [[1.35, 8.22, 0.0], [1.35, 1.65, 0.0], [1.35, 4.11, 1.18], [0.0, 6.35, 1.33], [0.0, 6.35, 23.74], [1.35, 4.11, 23.9], [4.06, 8.22, 0.0], [4.06, 1.65, 0.0], [4.06, 4.11, 1.18], [2.7, 6.35, 1.33], [2.7, 6.35, 23.74], [4.06, 4.11, 23.9], [6.76, 8.22, 0.0], [6.76, 1.65, 0.0], [6.76, 4.11, 1.18], [5.41, 6.35, 1.33], [5.41, 6.35, 23.74], [6.76, 4.11, 23.9], [1.35, 0.0, 2.2], [0.0, 2.25, 2.36], [-0.0, 4.71, 3.38], [1.35, 6.99, 3.51], [-0.0, 0.61, 4.46], [1.35, 2.86, 4.64], [1.35, 5.35, 5.6], [0.0, 7.61, 5.78], [1.35, 1.23, 6.7], [-0.0, 3.49, 6.89], [-0.0, 5.97, 7.84], [1.35, 8.23, 8.02], [-0.01, 1.84, 8.97], [1.35, 4.14, 9.12], [1.37, 6.62, 10.11], [0.0, 8.83, 10.31], [1.4, 2.36, 11.04], [-0.06, 4.91, 11.24], [-0.01, 0.6, 12.54], [-0.01, 7.21, 12.53], [-0.06, 4.91, 13.83], [1.4, 2.35, 14.03], [0.0, 8.83, 14.76], [1.37, 6.62, 14.96], [1.35, 4.14, 15.94], [-0.0, 1.84, 16.1], [1.35, 8.23, 17.05], [-0.0, 5.97, 17.23], [-0.0, 3.49, 18.18], [1.35, 1.23, 18.37], [0.0, 7.61, 19.29], [1.35, 5.35, 19.47], [1.35, 2.86, 20.43], [-0.0, 0.61, 20.6], [1.35, 6.99, 21.56], [-0.0, 4.71, 21.69], [-0.0, 2.25, 22.71], [1.35, 0.0, 22.87], [4.05, 0.0, 2.2], [2.7, 2.25, 2.36], [2.7, 4.71, 3.38], [4.06, 6.99, 3.51], [2.7, 0.61, 4.46], [4.06, 2.86, 4.64], [4.05, 5.35, 5.59], [2.7, 7.61, 5.78], [4.06, 1.23, 6.69], [2.71, 3.49, 6.89], [2.7, 5.97, 7.85], [4.05, 8.22, 8.03], [2.71, 1.84, 8.96], [4.05, 4.13, 9.13], [4.04, 6.59, 10.15], [2.7, 8.83, 10.31], [4.05, 2.48, 11.19], [2.71, 4.75, 11.33], [2.72, 0.6, 12.54], [2.7, 7.19, 12.54], [2.72, 4.75, 13.74], [4.05, 2.48, 13.88], [2.7, 8.83, 14.76], [4.05, 6.59, 14.92], [4.06, 4.13, 15.94], [2.71, 1.84, 16.11], [4.05, 8.22, 17.04], [2.7, 5.97, 17.22], [2.71, 3.49, 18.18], [4.06, 1.23, 18.38], [2.7, 7.61, 19.29], [4.05, 5.35, 19.48], [4.06, 2.86, 20.43], [2.7, 0.61, 20.61], [4.06, 7.0, 21.56], [2.7, 4.71, 21.69], [2.7, 2.25, 22.71], [4.06, 0.0, 22.88], [6.76, 0.0, 2.2], [5.41, 2.24, 2.36], [5.41, 4.71, 3.38], [6.76, 6.99, 3.51], [5.41, 0.61, 4.46], [6.76, 2.86, 4.64], [6.75, 5.35, 5.6], [5.41, 7.61, 5.78], [6.76, 1.23, 6.7], [5.41, 3.49, 6.89], [5.4, 5.98, 7.85], [6.76, 8.22, 8.01], [5.4, 1.84, 8.98], [6.75, 4.13, 9.12], [6.72, 6.62, 10.1], [5.41, 8.81, 10.29], [6.72, 2.46, 11.15], [5.4, 4.72, 11.34], [5.41, 0.62, 12.54], [5.4, 7.18, 12.53], [5.4, 4.72, 13.73], [6.73, 2.46, 13.92], [5.41, 8.81, 14.78], [6.72, 6.62, 14.98], [6.75, 4.13, 15.95], [5.41, 1.84, 16.09], [6.76, 8.22, 17.06], [5.4, 5.98, 17.22], [5.41, 3.49, 18.18], [6.76, 1.23, 18.37], [5.41, 7.61, 19.29], [6.76, 5.35, 19.47], [6.76, 2.86, 20.43], [5.41, 0.61, 20.61], [6.76, 6.99, 21.56], [5.41, 4.71, 21.69], [5.41, 2.24, 22.72], [6.76, 0.0, 22.88], [0.55, 3.42, 12.54]]}, "run_times": ["search for forms and paths on the learned potential PET-MAD, 28 runs (95 to 133 atoms): 2 to 1,142 s each on 8 vCPUs (AMD EPYC, Intel Xeon).", "search for forms and paths on the learned potential PET-MAD, 2 runs (131 to 133 atoms): 2,551 to 2,792 s each on 16 vCPUs (AMD EPYC).", "force constants on the learned potential PET-MAD, from which DFT's optimiser starts, 19 runs (131 to 133 atoms): 41 to 171 s each on 8 vCPUs (AMD EPYC, Intel Xeon).", "r²SCAN relaxations of forms, paths and saddles in the DFT code, 25 runs (131 to 133 atoms): 14 to 212 s each on one H100.", "r²SCAN single point, with a search for lower electronic states, in the DFT code, 24 runs (96 to 133 atoms): 33 to 82 s each on one H100.", "PBEsol stresses of the perfect crystal, for its lattice, in the DFT code (2 atoms): 13 s on 16 vCPUs (AMD EPYC).", "PBEsol single point, with a search for lower electronic states, in the DFT code, 9 runs (131 to 133 atoms): 25 to 32 s each on one H100.", "RPBE stresses of the perfect crystal, for its lattice, in the DFT code (2 atoms): 13 s on 16 vCPUs (AMD EPYC).", "RPBE single point, with a search for lower electronic states, in the DFT code, 9 runs (131 to 133 atoms): 26 to 33 s each on one H100.", "r²SCAN relaxations of forms, paths and saddles in the DFT code, 8 runs (96 to 97 atoms): 221 to 1,678 s each on 8 vCPUs (AMD EPYC 9755, Intel Xeon).", "PBEsol single point, with a search for lower electronic states, in the DFT code, 4 runs (96 to 97 atoms): 311 to 858 s each on 8 vCPUs (AMD EPYC, AMD EPYC 9755).", "RPBE single point, with a search for lower electronic states, in the DFT code, 4 runs (96 to 97 atoms): 413 to 688 s each on 8 vCPUs (AMD EPYC, AMD EPYC 9755)."]}